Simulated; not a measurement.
{"material": "Cmcm Ta₃N₅(110) on P-6c2 BaTiSi₃O₉(11-20)", "family": "junctions of semiconductors and insulators", "design": {"substrate": "BaTiSi3O9", "film": "Ta3N5", "fit": 1}, "method": "One abrupt interface between two stoichiometric slabs in vacuum, at 0 K, with the film strained to the substrate. Indices are on the axes of each space group's standard setting. Each crystal was relaxed beforehand in r²SCAN+rVV10 in VASP. The learned potential PET-MAD ranked its faces and endings, and with D3 chose the arrangement, and but for magnetic metals and some other magnets set the film's thinning and inner displacements and each slab's far face, which DFT holds as they are. r²SCAN+rVV10 in our DFT code (PAW, 480 eV, dipole correction) relaxed up to 6 Å on each side of the interface, and the same atoms of each slab alone, for up to three pairs of endings. The values are those of the pair with the highest work of separation less the cost of its two cuts, which is the potential's less what the bare slabs gain in DFT. That pair's bare substrate is then looked up in a table, made once beforehand, of the slabs that this library's calculations relaxed for the same cut of that face. The lowest in the same cell and on the same k-mesh is taken, unless one on another mesh, or in a smaller cell that tiles this one, is clearly lower. Any with more paired anions is passed over. The table's slab is run as it stands, in this cell and on this k-mesh, and here it's 0.28 J/m² lower than the search's own. So the work of separation, the substrate's bare levels and the dipole are that slab's. The bare film is the search's own, and may not be its lowest. The field that carries the joined cell's band edges to the interface is still fitted with the search's own slab. Band edges are those of the unstrained bulk crystals in HSE06, plus any spin–orbit shift, lined up by the atoms' potentials in each slab's middle, and followed to the interface along any field there. The spin–orbit shifts of BaTiSi₃O₉ and Ta₃N₅ are from r²SCAN in VASP.", "check_against_measurements": {"summary": "The valence offsets were compared with published measurements on 103 pairs, whatever face was measured, and the conduction offsets on 40, many of them derived from measured gaps. They were 0.91 and 0.93 eV off (root mean square). Half of the valence offsets were within 0.38 eV, but 19 missed by over 1 eV, and the worst by 3.9 eV. Sorted afterwards, those with a face that is said to be made neutral by a partly filled plane, or with a warning of a field, did no better than predicting no change, and those with a gap of over 6 eV were about 1.2 eV off. The work and the dipole are unchecked. About a fifth of the library was added after this comparison: most of its magnets, ordered alloys and semimetals, every crystal of over 24 atoms, and those with Pr, Nd or a noble gas.", "properties": {"valence offset": {"bar": "missed, with a mean error in a change of 0.92 eV, against a bar of 0.35 and 1.76 for predicting no change", "least_change_taken_as_resolved": "0.95 eV"}, "conduction offset": {"bar": "missed, with a mean error in a change of 0.70 eV, against a bar of 0.35 and 1.42 for predicting no change", "least_change_taken_as_resolved": "0.95 eV"}}}, "known_limit": "Our DFT code often warns that a k-mesh, which is shifted off Γ, lacks the crystal's symmetry. For 107 bulk crystals with that warning, the HSE06 gaps were within 0.1 eV of VASP's. Its effect on the slabs is untested.", "warnings": ["Only those faces of BaTiSi₃O₉ that have small cells were tried, so it may have one of lower energy.", "Nothing tests how far the two crystals would react in time, or whether this interface could be grown. Other faces, endings or oxygen contents can give very different values."], "caution": "Some of these results are doubtful; see the notes after them.", "substrate": {"formula": "BaTiSi3O9", "space_group": "P-6c2", "lattice_lengths_A": [6.63, 6.63, 9.784], "face": "(11-20)", "cells_in_the_ending": 1, "outer_planes_before_relaxing": "O, SiO₃ at 0.6 Å, Si at 1.1 Å, O₄ at 1.5 Å (the cut goes through a plane of SiO₅, and leaves it partly filled, with O)", "on_the_relaxed_bare_face": "each element's outermost atom lies at a depth of 0.0 Å for O, 0.6 Å for Si, 1.6 Å for Ba and 2.1 Å for Ti", "hse06_gap_eV": 5.07, "r2scan_rvv10_gap_without_spin_orbit_coupling_eV": 3.72, "spin_orbit_coupling_included": true, "bare_ionisation_energy_eV": 9.21, "bare_electron_affinity_eV": 4.15}, "film": {"formula": "Ta3N5", "space_group": "Cmcm", "lattice_lengths_A": [3.874, 10.24, 10.272], "face": "(110)", "cells_in_the_ending": 1, "outer_planes_before_relaxing": "N₃, Ta₃ at 0.6 Å, N₂ at 0.9 Å, N₂ at 1.3 Å", "on_the_relaxed_bare_face": "each element's outermost atom lies at a depth of 0.0 Å for N and 0.6 Å for Ta", "note": "The lattice lengths are the unstrained crystal's, and the bare levels the strained film's.", "hse06_gap_eV": 2.23, "r2scan_rvv10_gap_without_spin_orbit_coupling_eV": 1.58, "spin_orbit_coupling_included": true, "bare_ionisation_energy_eV": 6.44, "bare_electron_affinity_eV": 4.21}, "fit": "2 cells of Ta₃N₅(110) on 1 of BaTiSi₃O₉(11-20), with [001] along [0001], in 112.4 Å² and 392 atoms; the film is strained by +4.9% and −4.8% in the plane and −0.5% along its normal", "values": {"valence_offset_eV": 2.43, "conduction_offset_eV": -0.41, "work_of_separation_J_per_m2": 1.35, "shortest_distance_across_A": 1.71, "interface_dipole_eV": -0.35, "alignment": "straddling (type I), with the lower conduction edge in Ta₃N₅ and the higher valence edge in Ta₃N₅"}, "standard_errors": {}, "definitions": {"valence_offset_eV": "The film's valence edge less the substrate's.", "conduction_offset_eV": "The film's conduction edge less the substrate's.", "work_of_separation_J_per_m2": "The energy to part the interface into two relaxed slabs, with the film still strained.", "shortest_distance_across_A": "The shortest distance between an atom of the substrate and one of the film.", "interface_dipole_eV": "How far joining raises the film's levels against the substrate's, from where a common vacuum level puts them."}, "search": ["the learned potential PET-MAD, with D3's dispersion, relaxed 32 placings, and has a work of separation of 1.68 J/m² for this one, against its own bare slabs", "BaTiSi₃O₉ ends, before relaxing and in one cell of its face, in O, SiO₃ at 0.6 Å, Si at 1.1 Å, O₄ at 1.5 Å (the cut goes through a plane of SiO₅, and leaves it partly filled, with O)", "Ta₃N₅ ends, before relaxing and in one cell of its face, in N₃, Ta₃ at 0.6 Å, N₂ at 0.9 Å, N₂ at 1.3 Å"], "other_endings": [], "bonding": "shortest distance across 1.71 Å (N–Si, the film's atom first); contacts within 1.17 times their covalent radii and 0.7 Å of both atoms' shortest: N–Si 1.8 per nm² at 1.71–1.74 Å, Ta–O 5.3 per nm² at 1.98–2.44 Å, N–Ba 1.8 per nm² at 2.69–2.76 Å", "structure": {"cell_A": [[9.784, 0.0, 0.0], [0.0, 11.484, 0.0], [0.0, 0.0, 60.48]], "symbols": "O O O Si O Si O O O O Si O Ba Ba Ti Ti O Si O O O O O Si O O O Si Si O O O Si O O O O O Si O Ba Ba Ti Ti O Si O O O O O Si O O O Si Si O O O Si O O O O O Si O Ba Ba Ti Ti O Si O O O O O Si O O O Si Si O O O Si O O O O O Si O Ba Ba Ti Ti O Si O O O O O Si O O O Si Si O O O Si O O O O O Si O Ba Ba Ti Ti O Si O O O O O Si O O O Si Si O O O Si O O O O O Si O Ba Ba Ti Ti O Si O O O O Si O Si O O O N N N Ta Ta Ta N N N N Ta Ta Ta N N N N N N Ta Ta Ta N N N N Ta Ta Ta N N N N N N Ta Ta Ta N N N N Ta Ta Ta N N N N N N Ta Ta Ta N N N N Ta Ta Ta N N N N N N Ta Ta Ta N N N N Ta Ta Ta N N N N N N Ta Ta Ta N N N N Ta Ta Ta N N N N N N Ta Ta Ta N N N N Ta Ta Ta N N N N N N Ta Ta Ta N N N N Ta Ta Ta N N N N N N Ta Ta Ta N N N N Ta Ta Ta N N N N N N Ta Ta Ta N N N N Ta Ta Ta N N N N N N Ta Ta Ta N N N N Ta Ta Ta N N N N N N Ta Ta Ta N N N N Ta Ta Ta N N N N N N Ta Ta Ta N N N N Ta Ta Ta N N N N N N Ta Ta Ta N N N N Ta Ta Ta N N N", "substrate_atoms": 168, "positions_from_the_learned_potential_A": [[2.42, 4.18, 7.27], [1.1, 7.5, 8.55], [3.82, 7.52, 8.59], [2.44, 3.46, 8.61], [2.45, 9.84, 8.75], [2.45, 8.19, 9.0], [1.12, 0.6, 9.45], [3.76, 0.61, 9.44], [3.79, 3.26, 9.49], [1.11, 3.25, 9.5], [2.45, 11.14, 9.67], [7.34, 6.98, 9.85], [9.76, 5.99, 10.01], [4.93, 5.97, 10.04], [0.19, 1.86, 10.4], [4.69, 1.87, 10.4], [2.43, 8.07, 10.7], [7.32, 11.1, 10.81], [6.05, 3.13, 10.87], [8.64, 3.15, 10.87], [8.68, 0.39, 10.93], [5.97, 0.37, 10.97], [2.45, 10.68, 11.26], [7.34, 7.9, 11.13], [7.34, 9.55, 10.74], [1.11, 1.81, 11.96], [3.77, 1.83, 11.95], [7.34, 3.36, 11.82], [2.44, 9.14, 11.89], [8.7, 7.67, 11.98], [5.99, 7.66, 11.99], [2.43, 4.14, 12.11], [2.44, 2.58, 12.47], [7.33, 4.86, 12.5], [1.1, 6.29, 12.69], [3.8, 6.27, 12.69], [3.77, 9.07, 12.83], [1.12, 9.08, 12.83], [2.45, 5.51, 13.06], [7.34, 2.32, 13.1], [0.09, 11.33, 13.73], [4.79, 11.33, 13.72], [0.01, 7.64, 13.52], [4.89, 7.64, 13.51], [2.45, 2.31, 14.06], [7.34, 5.48, 14.04], [6.0, 9.08, 14.31], [8.68, 9.08, 14.31], [8.68, 6.3, 14.42], [6.0, 6.3, 14.42], [2.45, 4.95, 14.61], [7.34, 2.57, 14.75], [7.34, 4.18, 15.05], [1.1, 7.59, 15.16], [3.79, 7.59, 15.16], [7.34, 9.17, 15.19], [2.45, 3.43, 15.25], [8.68, 1.85, 15.27], [6.0, 1.85, 15.27], [2.45, 9.92, 15.38], [2.45, 8.31, 15.69], [7.34, 10.69, 15.83], [1.1, 0.56, 16.02], [3.79, 0.56, 16.02], [3.79, 3.33, 16.13], [1.1, 3.33, 16.13], [2.45, 11.23, 16.38], [7.34, 8.1, 16.43], [0.0, 5.74, 16.88], [4.89, 5.74, 16.88], [0.0, 1.91, 16.88], [4.89, 1.91, 16.88], [2.45, 8.1, 17.32], [7.34, 11.23, 17.37], [6.0, 3.33, 17.62], [8.68, 3.33, 17.62], [8.68, 0.56, 17.73], [6.0, 0.56, 17.73], [2.45, 10.69, 17.92], [7.34, 8.31, 18.07], [7.34, 9.92, 18.37], [1.1, 1.85, 18.48], [3.79, 1.85, 18.48], [7.34, 3.43, 18.5], [2.45, 9.17, 18.56], [8.68, 7.59, 18.59], [6.0, 7.59, 18.59], [2.45, 4.18, 18.7], [2.45, 2.57, 19.0], [7.34, 4.95, 19.14], [1.1, 6.3, 19.34], [3.79, 6.3, 19.34], [3.79, 9.08, 19.44], [1.1, 9.08, 19.44], [2.45, 5.49, 19.69], [7.34, 2.36, 19.75], [0.0, 0.0, 20.19], [4.89, 0.0, 20.19], [0.0, 7.66, 20.19], [4.89, 7.66, 20.19], [2.45, 2.36, 20.64], [7.34, 5.49, 20.69], [6.0, 9.08, 20.94], [8.68, 9.08, 20.94], [8.68, 6.3, 21.05], [6.0, 6.3, 21.05], [2.45, 4.95, 21.24], [7.34, 2.57, 21.38], [7.34, 4.18, 21.68], [1.1, 7.59, 21.79], [3.79, 7.59, 21.79], [7.34, 9.17, 21.82], [2.45, 3.43, 21.88], [8.68, 1.85, 21.9], [6.0, 1.85, 21.9], [2.45, 9.92, 22.01], [2.45, 8.31, 22.32], [7.34, 10.69, 22.46], [1.1, 0.56, 22.65], [3.79, 0.56, 22.65], [3.79, 3.33, 22.76], [1.1, 3.33, 22.76], [2.44, 11.22, 23.02], [7.46, 8.07, 23.02], [9.7, 5.68, 23.36], [4.89, 5.73, 23.43], [0.05, 1.95, 23.52], [4.83, 1.91, 23.53], [2.49, 8.07, 23.98], [7.34, 11.29, 23.97], [5.94, 3.35, 24.0], [8.67, 3.36, 24.09], [8.66, 0.66, 24.32], [5.97, 0.54, 24.34], [2.46, 10.63, 24.57], [7.48, 8.38, 24.62], [7.52, 9.97, 24.93], [1.11, 2.12, 25.23], [3.75, 2.03, 25.28], [7.28, 3.44, 24.85], [2.51, 9.12, 25.25], [8.79, 7.67, 25.2], [6.0, 7.86, 25.05], [2.52, 4.12, 26.59], [2.43, 2.51, 26.13], [7.22, 5.01, 25.33], [1.81, 6.72, 27.54], [4.12, 6.2, 26.47], [3.83, 8.99, 26.18], [1.16, 8.93, 26.13], [2.96, 5.49, 27.41], [7.18, 2.4, 26.08], [9.68, 0.05, 26.68], [4.92, 11.46, 26.77], [0.08, 7.49, 26.83], [5.23, 7.66, 26.71], [2.27, 1.64, 27.55], [7.62, 5.45, 26.86], [5.9, 8.7, 28.32], [8.7, 8.32, 27.96], [9.21, 5.75, 26.8], [6.67, 6.68, 27.17], [7.09, 2.68, 27.68], [7.22, 4.28, 27.89], [7.46, 9.39, 28.47], [8.45, 2.01, 28.21], [5.65, 2.13, 28.16], [7.4, 10.69, 27.59], [8.6, 8.55, 53.21], [5.13, 8.66, 53.16], [1.99, 2.17, 52.92], [6.87, 2.0, 52.61], [3.8, 1.49, 52.42], [0.12, 1.47, 52.42], [8.09, 0.43, 52.04], [5.6, 0.35, 52.61], [0.7, 10.89, 52.2], [3.27, 11.03, 51.83], [5.07, 10.19, 51.79], [8.72, 10.16, 51.68], [1.99, 9.55, 51.48], [6.88, 9.01, 51.17], [0.26, 2.6, 50.9], [3.72, 2.58, 50.89], [8.66, 10.33, 49.62], [5.18, 10.37, 49.64], [1.99, 9.71, 49.4], [6.89, 9.29, 49.14], [3.85, 2.86, 48.91], [0.17, 2.86, 48.9], [8.17, 2.02, 48.54], [5.64, 2.02, 48.6], [0.75, 1.06, 48.36], [3.29, 1.09, 48.3], [5.07, 0.24, 48.04], [8.74, 0.24, 48.04], [2.01, 11.03, 47.81], [6.91, 10.6, 47.61], [0.27, 9.92, 47.37], [3.75, 9.92, 47.38], [8.65, 0.34, 46.01], [5.18, 0.36, 46.01], [2.01, 11.15, 45.77], [6.91, 10.72, 45.57], [3.84, 10.03, 45.35], [0.18, 10.03, 45.34], [8.17, 9.2, 45.03], [5.63, 9.19, 45.08], [0.75, 2.5, 44.75], [3.29, 2.52, 44.7], [5.07, 1.68, 44.43], [8.74, 1.68, 44.44], [2.01, 0.99, 44.21], [6.91, 0.55, 44.01], [0.27, 11.36, 43.77], [3.75, 11.36, 43.77], [8.65, 1.78, 42.41], [5.18, 1.8, 42.4], [2.01, 1.11, 42.16], [6.91, 0.68, 41.97], [3.84, 11.47, 41.74], [0.18, 11.47, 41.74], [8.17, 10.64, 41.42], [5.63, 10.63, 41.47], [0.75, 9.68, 41.15], [3.29, 9.7, 41.1], [5.07, 8.86, 40.83], [8.74, 8.86, 40.83], [2.01, 2.42, 40.6], [6.91, 1.99, 40.41], [0.27, 1.31, 40.16], [3.75, 1.31, 40.17], [8.65, 8.96, 38.8], [5.18, 8.98, 38.8], [2.01, 2.54, 38.56], [6.91, 2.11, 38.36], [3.84, 1.42, 38.14], [0.18, 1.43, 38.13], [8.17, 0.6, 37.82], [5.63, 0.58, 37.87], [0.75, 11.12, 37.55], [3.29, 11.14, 37.49], [5.07, 10.3, 37.22], [8.74, 10.29, 37.23], [2.01, 9.6, 37.0], [6.91, 9.17, 36.8], [0.27, 2.75, 36.56], [3.75, 2.75, 36.56], [8.65, 10.4, 35.2], [5.18, 10.41, 35.2], [2.01, 9.72, 34.95], [6.91, 9.29, 34.76], [3.84, 2.86, 34.53], [0.18, 2.86, 34.53], [8.18, 2.06, 34.19], [5.64, 2.03, 34.28], [0.76, 1.08, 34.02], [3.27, 1.1, 33.93], [5.04, 0.25, 33.67], [8.77, 0.24, 33.68], [2.01, 11.02, 33.36], [6.93, 10.71, 33.27], [0.29, 9.93, 32.93], [3.7, 9.94, 32.95], [8.8, 0.33, 31.66], [5.09, 0.35, 31.65], [2.05, 11.21, 31.28], [6.95, 10.88, 31.25], [3.83, 10.21, 30.85], [0.26, 10.25, 30.83], [8.09, 9.52, 30.1], [5.66, 9.26, 31.07], [0.84, 2.73, 30.16], [3.29, 2.55, 30.44], [5.13, 1.68, 30.09], [8.85, 1.71, 30.12], [2.11, 1.17, 29.52], [6.97, 0.92, 30.04], [0.37, 0.16, 29.35], [3.87, 0.12, 29.34], [8.6, 2.8, 53.21], [5.13, 2.92, 53.16], [1.99, 7.91, 52.92], [6.87, 7.74, 52.61], [3.8, 7.23, 52.42], [0.12, 7.22, 52.42], [8.09, 6.18, 52.04], [5.6, 6.09, 52.61], [0.7, 5.15, 52.2], [3.27, 5.28, 51.83], [5.07, 4.44, 51.79], [8.72, 4.41, 51.68], [1.99, 3.81, 51.48], [6.88, 3.27, 51.17], [0.26, 8.34, 50.9], [3.72, 8.33, 50.89], [8.66, 4.59, 49.62], [5.18, 4.63, 49.64], [1.99, 3.97, 49.4], [6.89, 3.54, 49.14], [3.85, 8.61, 48.91], [0.17, 8.6, 48.9], [8.17, 7.76, 48.54], [5.64, 7.76, 48.6], [0.75, 6.8, 48.36], [3.29, 6.83, 48.3], [5.07, 5.98, 48.04], [8.74, 5.98, 48.04], [2.01, 5.29, 47.81], [6.91, 4.86, 47.61], [0.27, 4.18, 47.37], [3.75, 4.18, 47.38], [8.65, 6.09, 46.01], [5.18, 6.1, 46.01], [2.01, 5.41, 45.77], [6.91, 4.98, 45.57], [3.84, 4.29, 45.35], [0.18, 4.29, 45.34], [8.17, 3.46, 45.03], [5.63, 3.45, 45.08], [0.75, 8.24, 44.75], [3.29, 8.27, 44.7], [5.07, 7.42, 44.43], [8.74, 7.42, 44.44], [2.01, 6.73, 44.21], [6.91, 6.3, 44.01], [0.27, 5.62, 43.77], [3.75, 5.62, 43.77], [8.65, 7.52, 42.41], [5.18, 7.54, 42.4], [2.01, 6.85, 42.16], [6.91, 6.42, 41.97], [3.84, 5.72, 41.74], [0.18, 5.73, 41.74], [8.17, 4.9, 41.42], [5.63, 4.88, 41.47], [0.75, 3.94, 41.15], [3.29, 3.96, 41.1], [5.07, 3.12, 40.83], [8.74, 3.11, 40.83], [2.01, 8.17, 40.6], [6.91, 7.73, 40.41], [0.27, 7.05, 40.16], [3.75, 7.05, 40.17], [8.65, 3.22, 38.8], [5.18, 3.23, 38.8], [2.01, 8.29, 38.56], [6.91, 7.86, 38.36], [3.84, 7.16, 38.14], [0.18, 7.17, 38.13], [8.17, 6.34, 37.82], [5.63, 6.32, 37.87], [0.75, 5.37, 37.55], [3.29, 5.4, 37.49], [5.07, 4.55, 37.22], [8.74, 4.55, 37.23], [2.01, 3.86, 37.0], [6.91, 3.43, 36.8], [0.27, 8.49, 36.56], [3.75, 8.49, 36.56], [8.65, 4.66, 35.2], [5.18, 4.67, 35.2], [2.01, 3.98, 34.95], [6.91, 3.55, 34.76], [3.84, 8.6, 34.53], [0.18, 8.61, 34.53], [8.17, 7.76, 34.33], [5.64, 7.81, 34.17], [0.75, 6.84, 33.98], [3.29, 6.81, 34.03], [5.07, 5.99, 33.61], [8.76, 6.0, 33.71], [2.04, 5.31, 33.4], [6.89, 4.91, 33.21], [0.33, 4.21, 32.95], [3.74, 4.22, 32.94], [8.65, 6.24, 31.75], [5.08, 6.19, 31.58], [2.08, 5.65, 31.37], [6.88, 5.07, 31.15], [3.81, 4.35, 30.81], [0.2, 4.39, 30.91], [8.23, 3.56, 30.78], [5.62, 3.61, 30.6], [0.76, 8.39, 30.4], [3.43, 8.37, 29.95], [5.28, 7.64, 30.22], [8.81, 7.29, 30.18], [2.0, 6.84, 29.82], [6.96, 6.59, 29.78], [0.2, 5.92, 29.49], [3.42, 5.42, 29.06]], "relaxed_positions_A": [[2.42, 4.18, 7.27], [1.1, 7.5, 8.55], [3.82, 7.52, 8.59], [2.44, 3.46, 8.61], [2.45, 9.84, 8.75], [2.45, 8.19, 9.0], [1.12, 0.6, 9.45], [3.76, 0.61, 9.44], [3.79, 3.26, 9.49], [1.11, 3.25, 9.5], [2.45, 11.14, 9.67], [7.34, 6.98, 9.85], [9.76, 5.99, 10.01], [4.93, 5.97, 10.04], [0.19, 1.86, 10.4], [4.69, 1.87, 10.4], [2.43, 8.07, 10.7], [7.32, 11.1, 10.81], [6.05, 3.13, 10.87], [8.64, 3.15, 10.87], [8.68, 0.39, 10.93], [5.97, 0.37, 10.97], [2.45, 10.68, 11.26], [7.34, 7.9, 11.13], [7.34, 9.55, 10.74], [1.11, 1.81, 11.96], [3.77, 1.83, 11.95], [7.34, 3.36, 11.82], [2.44, 9.14, 11.89], [8.7, 7.67, 11.98], [5.99, 7.66, 11.99], [2.43, 4.14, 12.11], [2.44, 2.58, 12.47], [7.33, 4.86, 12.5], [1.1, 6.29, 12.69], [3.8, 6.27, 12.69], [3.77, 9.07, 12.83], [1.12, 9.08, 12.83], [2.45, 5.51, 13.06], [7.34, 2.32, 13.1], [0.09, 11.33, 13.73], [4.79, 11.33, 13.72], [0.01, 7.64, 13.52], [4.89, 7.64, 13.51], [2.45, 2.31, 14.06], [7.34, 5.48, 14.04], [6.0, 9.08, 14.31], [8.68, 9.08, 14.31], [8.68, 6.3, 14.42], [6.0, 6.3, 14.42], [2.45, 4.95, 14.61], [7.34, 2.57, 14.75], [7.34, 4.18, 15.05], [1.1, 7.59, 15.16], [3.79, 7.59, 15.16], [7.34, 9.17, 15.19], [2.45, 3.43, 15.25], [8.68, 1.85, 15.27], [6.0, 1.85, 15.27], [2.45, 9.92, 15.38], [2.45, 8.31, 15.69], [7.34, 10.69, 15.83], [1.1, 0.56, 16.02], [3.79, 0.56, 16.02], [3.79, 3.33, 16.13], [1.1, 3.33, 16.13], [2.45, 11.23, 16.38], [7.34, 8.1, 16.43], [0.0, 5.74, 16.88], [4.89, 5.74, 16.88], [0.0, 1.91, 16.88], [4.89, 1.91, 16.88], [2.45, 8.1, 17.32], [7.34, 11.23, 17.37], [6.0, 3.33, 17.62], [8.68, 3.33, 17.62], [8.68, 0.56, 17.73], [6.0, 0.56, 17.73], [2.45, 10.69, 17.92], [7.34, 8.31, 18.07], [7.34, 9.92, 18.37], [1.1, 1.85, 18.48], [3.79, 1.85, 18.48], [7.34, 3.43, 18.5], [2.45, 9.17, 18.56], [8.68, 7.59, 18.59], [6.0, 7.59, 18.59], [2.45, 4.18, 18.7], [2.45, 2.57, 19.0], [7.34, 4.95, 19.14], [1.1, 6.3, 19.34], [3.79, 6.3, 19.34], [3.79, 9.08, 19.44], [1.1, 9.08, 19.44], [2.45, 5.49, 19.69], [7.34, 2.36, 19.75], [0.0, 0.0, 20.19], [4.89, 0.0, 20.19], [0.0, 7.66, 20.19], [4.89, 7.66, 20.19], [2.45, 2.36, 20.64], [7.34, 5.49, 20.69], [6.0, 9.08, 20.94], [8.68, 9.08, 20.94], [8.68, 6.3, 21.05], [6.0, 6.3, 21.05], [2.45, 4.95, 21.24], [7.34, 2.57, 21.38], [7.34, 4.18, 21.68], [1.1, 7.59, 21.79], [3.79, 7.59, 21.79], [7.34, 9.17, 21.82], [2.45, 3.43, 21.88], [8.68, 1.85, 21.9], [6.0, 1.85, 21.9], [2.45, 9.92, 22.01], [2.45, 8.31, 22.32], [7.34, 10.69, 22.46], [1.1, 0.56, 22.65], [3.79, 0.56, 22.65], [3.79, 3.33, 22.76], [1.1, 3.33, 22.76], [2.45, 11.22, 23.03], [7.44, 8.06, 23.02], [9.68, 5.7, 23.4], [4.89, 5.75, 23.5], [0.05, 1.95, 23.55], [4.82, 1.91, 23.56], [2.49, 8.06, 23.97], [7.35, 11.28, 23.97], [5.94, 3.36, 23.99], [8.68, 3.37, 24.09], [8.66, 0.66, 24.31], [5.97, 0.54, 24.34], [2.47, 10.62, 24.57], [7.47, 8.37, 24.62], [7.52, 9.96, 24.92], [1.12, 2.11, 25.21], [3.76, 2.0, 25.27], [7.27, 3.45, 24.85], [2.51, 9.11, 25.26], [8.79, 7.65, 25.19], [5.98, 7.87, 25.05], [2.54, 4.1, 26.57], [2.43, 2.48, 26.14], [7.21, 5.03, 25.3], [1.81, 6.67, 27.44], [4.15, 6.17, 26.45], [3.82, 8.97, 26.18], [1.14, 8.94, 26.12], [2.98, 5.46, 27.39], [7.17, 2.4, 26.06], [9.7, 0.05, 26.69], [4.96, 11.42, 26.81], [0.1, 7.46, 26.82], [5.23, 7.66, 26.73], [2.26, 1.6, 27.54], [7.63, 5.46, 26.84], [5.92, 8.72, 28.3], [8.72, 8.3, 27.95], [9.23, 5.73, 26.76], [6.7, 6.7, 27.15], [7.09, 2.69, 27.66], [7.21, 4.29, 27.86], [7.49, 9.39, 28.46], [8.46, 2.03, 28.19], [5.65, 2.15, 28.15], [7.44, 10.67, 27.55], [8.61, 8.55, 53.2], [5.13, 8.67, 53.15], [1.99, 2.17, 52.91], [6.87, 2.01, 52.61], [3.8, 1.5, 52.42], [0.12, 1.48, 52.41], [8.09, 0.44, 52.03], [5.6, 0.36, 52.6], [0.7, 10.9, 52.2], [3.27, 11.04, 51.82], [5.07, 10.19, 51.78], [8.72, 10.16, 51.68], [1.99, 9.56, 51.47], [6.88, 9.02, 51.16], [0.26, 2.61, 50.9], [3.72, 2.59, 50.89], [8.66, 10.34, 49.62], [5.18, 10.38, 49.63], [1.99, 9.72, 49.39], [6.89, 9.3, 49.14], [3.85, 2.87, 48.9], [0.17, 2.87, 48.89], [8.17, 2.03, 48.54], [5.64, 2.03, 48.59], [0.75, 1.07, 48.35], [3.29, 1.09, 48.3], [5.07, 0.25, 48.03], [8.74, 0.25, 48.04], [2.01, 11.04, 47.81], [6.91, 10.61, 47.61], [0.28, 9.93, 47.37], [3.75, 9.93, 47.37], [8.65, 0.35, 46.01], [5.18, 0.37, 46.01], [2.01, 11.16, 45.76], [6.91, 10.73, 45.57], [3.84, 10.04, 45.34], [0.18, 10.04, 45.34], [8.18, 9.21, 45.02], [5.63, 9.2, 45.07], [0.75, 2.51, 44.75], [3.29, 2.53, 44.7], [5.07, 1.69, 44.43], [8.74, 1.68, 44.43], [2.01, 1.0, 44.2], [6.91, 0.56, 44.01], [0.28, 11.37, 43.76], [3.75, 11.37, 43.77], [8.65, 1.79, 42.4], [5.18, 1.8, 42.4], [2.01, 1.11, 42.16], [6.91, 0.68, 41.96], [3.84, 11.47, 41.74], [0.18, 11.48, 41.73], [8.18, 10.65, 41.42], [5.63, 10.63, 41.47], [0.75, 9.69, 41.15], [3.29, 9.71, 41.09], [5.07, 8.87, 40.83], [8.74, 8.86, 40.83], [2.01, 2.43, 40.6], [6.91, 2.0, 40.4], [0.28, 1.32, 40.16], [3.75, 1.32, 40.16], [8.65, 8.97, 38.8], [5.18, 8.98, 38.8], [2.01, 2.55, 38.56], [6.91, 2.12, 38.36], [3.84, 1.43, 38.13], [0.18, 1.43, 38.13], [8.18, 0.6, 37.82], [5.63, 0.59, 37.87], [0.75, 11.13, 37.54], [3.29, 11.15, 37.49], [5.07, 10.31, 37.22], [8.74, 10.3, 37.22], [2.01, 9.61, 36.99], [6.91, 9.18, 36.8], [0.28, 2.76, 36.55], [3.75, 2.76, 36.56], [8.65, 10.41, 35.19], [5.18, 10.42, 35.19], [2.01, 9.73, 34.95], [6.91, 9.3, 34.75], [3.84, 2.87, 34.53], [0.18, 2.87, 34.53], [8.18, 2.06, 34.2], [5.64, 2.05, 34.24], [0.77, 1.09, 33.99], [3.26, 1.1, 33.93], [5.05, 0.25, 33.66], [8.77, 0.26, 33.67], [2.01, 11.03, 33.37], [6.93, 10.73, 33.27], [0.29, 9.94, 32.91], [3.72, 9.96, 32.95], [8.79, 0.35, 31.65], [5.1, 0.36, 31.65], [2.05, 11.22, 31.27], [6.94, 10.89, 31.25], [3.82, 10.22, 30.86], [0.25, 10.24, 30.84], [8.1, 9.53, 30.09], [5.67, 9.27, 31.05], [0.84, 2.72, 30.17], [3.3, 2.53, 30.45], [5.14, 1.68, 30.08], [8.83, 1.7, 30.11], [2.09, 1.14, 29.56], [6.96, 0.87, 29.98], [0.35, 0.16, 29.35], [3.87, 0.11, 29.34], [8.61, 2.81, 53.2], [5.13, 2.93, 53.15], [1.99, 7.92, 52.91], [6.87, 7.75, 52.61], [3.8, 7.24, 52.42], [0.12, 7.22, 52.41], [8.09, 6.19, 52.03], [5.6, 6.1, 52.6], [0.7, 5.16, 52.2], [3.27, 5.29, 51.82], [5.07, 4.45, 51.78], [8.72, 4.42, 51.68], [1.99, 3.82, 51.47], [6.88, 3.28, 51.16], [0.26, 8.35, 50.9], [3.72, 8.33, 50.89], [8.66, 4.6, 49.62], [5.18, 4.64, 49.63], [1.99, 3.98, 49.39], [6.89, 3.55, 49.14], [3.85, 8.61, 48.9], [0.17, 8.61, 48.89], [8.17, 7.77, 48.54], [5.64, 7.77, 48.59], [0.75, 6.81, 48.35], [3.29, 6.84, 48.3], [5.07, 5.99, 48.03], [8.74, 5.99, 48.04], [2.01, 5.3, 47.81], [6.91, 4.87, 47.61], [0.28, 4.19, 47.37], [3.75, 4.19, 47.37], [8.65, 6.09, 46.01], [5.18, 6.11, 46.01], [2.01, 5.42, 45.76], [6.91, 4.99, 45.57], [3.84, 4.29, 45.34], [0.18, 4.3, 45.34], [8.18, 3.47, 45.02], [5.63, 3.45, 45.07], [0.75, 8.25, 44.75], [3.29, 8.27, 44.7], [5.07, 7.43, 44.43], [8.74, 7.43, 44.43], [2.01, 6.74, 44.2], [6.91, 6.31, 44.01], [0.28, 5.62, 43.76], [3.75, 5.62, 43.77], [8.65, 7.53, 42.4], [5.18, 7.55, 42.4], [2.01, 6.86, 42.16], [6.91, 6.43, 41.96], [3.84, 5.73, 41.74], [0.18, 5.74, 41.73], [8.18, 4.91, 41.42], [5.63, 4.89, 41.47], [0.75, 3.95, 41.15], [3.29, 3.97, 41.09], [5.07, 3.13, 40.83], [8.74, 3.12, 40.83], [2.01, 8.18, 40.6], [6.91, 7.74, 40.4], [0.28, 7.06, 40.16], [3.75, 7.06, 40.16], [8.65, 3.23, 38.8], [5.18, 3.24, 38.8], [2.01, 8.29, 38.56], [6.91, 7.86, 38.36], [3.84, 7.17, 38.13], [0.18, 7.18, 38.13], [8.18, 6.35, 37.82], [5.63, 6.33, 37.87], [0.75, 5.38, 37.54], [3.29, 5.41, 37.49], [5.07, 4.56, 37.22], [8.74, 4.56, 37.22], [2.01, 3.87, 36.99], [6.91, 3.44, 36.8], [0.28, 8.5, 36.55], [3.75, 8.5, 36.56], [8.65, 4.67, 35.19], [5.18, 4.68, 35.19], [2.01, 3.99, 34.95], [6.91, 3.56, 34.75], [3.84, 8.61, 34.53], [0.18, 8.61, 34.53], [8.17, 7.79, 34.26], [5.64, 7.81, 34.18], [0.76, 6.84, 33.98], [3.28, 6.82, 34.01], [5.07, 6.0, 33.62], [8.76, 6.01, 33.7], [2.05, 5.31, 33.41], [6.89, 4.94, 33.2], [0.32, 4.22, 32.93], [3.75, 4.22, 32.93], [8.69, 6.2, 31.73], [5.08, 6.19, 31.58], [2.09, 5.66, 31.38], [6.87, 5.08, 31.16], [3.81, 4.33, 30.82], [0.18, 4.38, 30.9], [8.21, 3.55, 30.75], [5.62, 3.62, 30.58], [0.77, 8.39, 30.38], [3.44, 8.37, 29.96], [5.28, 7.64, 30.24], [8.83, 7.27, 30.17], [2.02, 6.81, 29.83], [6.97, 6.58, 29.79], [0.22, 5.91, 29.45], [3.41, 5.41, 29.04]], "largest_force_eV_per_A": 0.024}, "notes_on_the_results": {"warnings": ["Alone, the slab of BaTiSi₃O₉ has states deep in its gap, as a face that isn't fully reconstructed does. Its bare levels, the dipole and the work may therefore be far from a real surface's, and so may the line-up where the crystals hardly bond.", "The joined cell has rearranged, moving an atom of O in BaTiSi₃O₉ by 1.7 Å, and another search could end elsewhere.", "Alone, the slab of BaTiSi₃O₉ has rearranged, moving an atom of O by 2.1 Å. Its bare levels are that slab's, and the work is measured against it.", "The method joins the film to the table's slab again only where under 0.5 J/m² of work is left, so this joined cell is the search's own, and may not be the lowest. A lower one would have a higher work, and could have another line-up and dipole.", "The comparison with measurements had each search's own bare slabs and joined cell, so it doesn't test a work that is found this way."]}, "run_times": ["structure search with the learned potential PET-MAD and D3 (392 atoms): 2,245 s on 16 vCPUs (AMD EPYC).", "r²SCAN+rVV10 potentials and edges of a bulk crystal in our DFT code, 2 runs (16 to 28 atoms): 6 to 8 s each on 16 vCPUs (AMD EPYC).", "HSE06 band edges of a bulk crystal in our DFT code (28 atoms): 24 s on 60 vCPUs (Intel Xeon).", "HSE06 band edges of a bulk crystal in our DFT code (16 atoms): 13 s on 16 vCPUs (AMD EPYC).", "r²SCAN+rVV10 relaxation of a slab in our DFT code, 3 runs (168 to 392 atoms): 395 to 3,257 s each on 16 vCPUs (AMD EPYC, Intel Xeon).", "r²SCAN+rVV10 single point of a slab in our DFT code, 3 runs (168 to 392 atoms): 67 to 536 s each on 16 vCPUs (AMD EPYC, Intel Xeon).", "r²SCAN+rVV10 single point of the table's slab in our DFT code (168 atoms): 69 s on 16 vCPUs (AMD EPYC).", "HSE06 band edges of BaTiSi₃O₉, at listed points and over the zone, in our DFT code (28 atoms): 31 s on 16 vCPUs (AMD EPYC).", "HSE06 band edges of Ta₃N₅, at listed points and over the zone, in our DFT code (16 atoms): 20 s on 16 vCPUs (AMD EPYC)."]}